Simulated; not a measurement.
{"reaction": "HN(CH3)2 + Si(CH3)(OSiH3)3 → CH4 + Si(OSiH3)3(N(CH3)2)", "site": "Si(CH3)(OSiH3)3 stands for a methyl. The surface is a low-k SiOCH.", "what": "Exchange. It breaks H–N and Si–C, and makes H–C and Si–N.", "about": "In area-selective deposition, unwanted growth often starts at a few sites or flaws of the surface that should stay bare. This is one first reaction at such a site, of a precursor, a fragment of one, an inhibitor, a co-reactant or a by-product. The second reactant is a small molecule that stands for one site of a surface, and its other groups only cap the bonds that would go on into the solid. It's free in the gas, so it lacks the solid's stiffness, crowding and neighbouring sites, and a cap that bends round and binds can set a value or a trend. Each molecule is taken as a monomer, though some dimerise, as many of Al's do. The entropies and rates are those of two free molecules, so they don't give a chance of sticking to a surface. The reaction was listed by rule, so the same pair may react faster in another way, and its molecules may never have been made. A complex may be held by a cap, and needn't be the lowest. Formulas show which atoms were joined at the start, and no multiple bonds.", "method": {"program": "PySCF 2.15.1, in Gaussian basis sets with density fitting. Elements beyond Kr have scalar-relativistic core potentials, and lighter ones no relativity.", "search": "The learned potential OrbMol-v2 searched each molecule's shapes, conformers and spins. It sought the path from random guesses with the bonds half made, and by drawing the free molecules together, and followed each saddle down on both sides. Isomers of one complex are taken to interconvert freely.", "structures": "The lowest few forms of each molecule and the lowest path's saddles were relaxed in ωB97X-D3(BJ), in def2-TZVP with def2-SVP on C and H. So were that path's intermediates, and the reactants' complex and the deepest one where the potential binds them by over 34 kJ/mol, in one whole spin. That functional also gave the harmonic vibrations (by finite differences), the dipoles, the Mayer bond orders and the Hirshfeld charges, whose free atoms are spherical, spin-restricted Hartree–Fock ones.", "energies": "Single points on those structures in def2-TZVPD, with no counterpoise correction. ωB97M-V is the main method, and each molecule has the spin that is lowest in it. Open shells are unrestricted, and so is a singlet saddle, pair's complex or molecule with a partly filled d shell, where ωB97X-D3(BJ) finds that lower. Those states were tested for stability only in that functional, from which the others start. The d⁰ molecules of Cr, Ru and Os were tested too, unless a doubt says otherwise, but are taken as open shells only where all four functionals prefer that by 8 kJ/mol or more, since exact exchange favours it. Other singlet molecules are restricted and untested. r²SCAN has no exact exchange, and usually puts barriers too low. Spin–orbit coupling is left out, but for the levels of free O, OH and halogen atoms, which are from separate first-order PBE0 runs in our DFT code.", "thermal_terms": "Ideal gases at 1 bar, of rigid rotors with unscaled harmonic vibrations, each in one conformer. The entropy of modes under about 100 cm⁻¹ is damped by Grimme's formula. All the methods share these terms.", "rates": "Transition-state theory from the free reactants over each saddle, with Eckart's tunnelling. That is in series with their meeting, as hard spheres 5 Å across, and with the products' parting, by detailed balance with such a meeting (or for a single product, with its falling apart at kT/h). They're forward rates, in the limit of high pressure, with any complex in a steady state. An error of 10 kJ/mol changes one eightfold at 300 °C. The shared entropies' error can be tenfold too, and isn't in the spread."}, "known_errors": ["Against measurements on small molecules, ωB97M-V missed three of our five marks. Its reaction enthalpies are off by 7 kJ/mol on average (8%) in 27 cases with no transition metal, which passed, and by 20 (24%) in 14 with one, which missed. Its 16 rates of abstraction are off threefold on average, which passed. Its 12 other rates are off twentyfold, and their changes between like cases by 106%, which missed. The worst are its only two of transition metals: Ti(NMe2)4 with NH3 is ten million times too slow, for no known reason, and Fe(CO)4 with H2, which changes spin, 20,000 times too fast. Its 20 activation energies are off by 7 kJ/mol (42%), which missed. In that order CCSD(T), which lacks that Ti case, is off by 6%, 16%, elevenfold, eightfold and 21%. Four more cases have no calculated rate. Nearly all the rates are of silanes and germanes, and none is of Mo, W, Ru, Rh or Ir, nor of an exchange between centres, a silylation, an addition to an oxo or a transfer of O.", "In 47 random cases with a rate, most of them small, a separate search from other random starts gave one over ten times higher in 1 (2%), by 300,000 times, and over ten times lower in 2.", "DFT refines only the potential's lowest saddle for a stage, unless that fails. ", "No site's model was checked against a measurement on a surface. So a small difference between two sites may be chance."], "molecules": {"HN(CH3)2": {"spin": "singlet", "reacting_bonds": ["H–N 1.01 Å, order 0.98"], "dipole_D": 1.07, "symmetry_number": 1}, "Si(CH3)(OSiH3)3": {"spin": "singlet", "reacting_bonds": ["Si–C 1.84 Å, order 1.22"], "charges_e": ["Si +0.57"], "dipole_D": 0.15, "symmetry_number": 3}, "CH4": {"spin": "singlet", "reacting_bonds": ["H–C 1.10 Å, order 1.00"], "dipole_D": 0.0, "symmetry_number": 12}, "Si(OSiH3)3(N(CH3)2)": {"spin": "singlet", "reacting_bonds": ["Si–N 1.69 Å, order 1.21"], "charges_e": ["Si +0.57"], "dipole_D": 1.27, "symmetry_number": 1}}, "reaction_enthalpy_at_298_K_kJ_mol": {"ωB97M-V": -66.4, "PW6B95-D3(BJ)": -65.6, "PBE0-D3(BJ)": -63.1, "r²SCAN-D4": -67.5, "range": "4.4 kJ/mol, 7% of their mean size", "signs": "agree"}, "of_which_zero_point_kJ_mol": -5.1, "reaction_entropy_at_298_K_J_mol_K": -17.0, "ωB97M-V_reaction_free_energy_at_1_bar_kJ_mol": {"100 °C": -59.4, "200 °C": -56.7, "300 °C": -53.9, "400 °C": -50.9}, "paths": [{"whole_spin": "singlet", "tries": 224, "path": "The lowest found. A lower one may exist.", "stages": [{"saddle_between": "the reactants' complex and the products' complex, by descents on the potential, whose saddle is like this one", "imaginary_mode_cm-1": "1032i", "enthalpy_over_the_free_reactants_at_298_K_kJ_mol": {"ωB97M-V": 169.0, "PW6B95-D3(BJ)": 172.9, "PBE0-D3(BJ)": 163.0, "r²SCAN-D4": 159.1, "range": "13.8 kJ/mol, 8% of their mean size", "signs": "agree"}, "of_which_zero_point_kJ_mol": -6.3, "entropy_at_298_K_J_mol_K": -174.0, "parting": ["H–N 1.16 Å, order 0.54", "Si–C 2.54 Å, order 0.51"], "forming": ["H–C 1.58 Å, order 0.41", "Si–N 1.84 Å, order 0.78"], "other_bonds_between_the_two": ["H–Si 2.01 Å, order 0.14"], "charge_on_the_first_reactants_atoms_e": 0.28, "structure_Å": "C 0.00 0.00 0.00; H 0.87 -0.67 -0.03; H -0.17 0.43 -1.00; H -0.89 -0.58 0.30; N 0.21 1.08 0.97; H -0.78 1.52 1.36; C 1.28 2.01 0.61; H 2.26 1.50 0.61; H 1.31 2.83 1.34; H 1.09 2.43 -0.39; C -1.96 1.66 2.41; H -2.76 1.13 1.87; H -2.10 2.74 2.21; H -2.18 1.53 3.48; Si 0.28 0.48 2.71; O 0.63 1.65 3.77; Si -0.03 2.82 4.71; H 1.04 3.29 5.62; H -0.49 3.96 3.89; H -1.15 2.29 5.53; O -0.63 -0.80 3.12; Si -2.11 -1.32 3.61; H -2.64 -0.50 4.72; H -1.94 -2.72 4.08; H -3.07 -1.32 2.47; O 1.75 -0.28 2.57; Si 2.26 -1.71 3.16; H 1.63 -2.85 2.43; H 1.95 -1.85 4.61; H 3.73 -1.79 2.98"}]}], "rates": {"°C": [100, 200, 300, 400], "log10_rate_constant_cm3_per_molecule_and_s": {"ωB97M-V": [-38.8, -33.7, -30.4, -27.9], "PW6B95-D3(BJ)": [-39.4, -34.2, -30.7, -28.2], "PBE0-D3(BJ)": [-38.0, -33.1, -29.8, -27.5], "r²SCAN-D4": [-37.4, -32.6, -29.5, -27.2], "range": [2.0, 1.6, 1.2, 1.0]}, "ωB97M-V_log10_chance_per_collision": [-29.4, -24.4, -21.0, -18.6], "ωB97M-V_limited_at_300_°C_by": "a saddle", "ωB97M-V_tunnelling_factor_at_the_highest_saddle": [2.2, 1.6, 1.3, 1.2]}, "run_times": ["search over shapes, conformers and spins, with the learned potential OrbMol-v2, 3 runs (5 to 20 atoms): 9 to 109 s each on 4 vCPUs (AMD EPYC, Intel Xeon).", "ωB97X-D3(BJ) relaxations and vibrations, and single points in four functionals, in PySCF, 2 runs (5 to 10 atoms): 15 to 95 s each on 4 vCPUs (AMD EPYC).", "ωB97X-D3(BJ) relaxations and vibrations, and single points in four functionals, in PySCF, 2 runs (20 to 25 atoms): 697 to 3,563 s each on 16 vCPUs (AMD EPYC).", "search over shapes, conformers and spins, with the learned potential OrbMol-v2 (25 atoms): 79 s on 16 vCPUs (Intel Xeon).", "search for a reaction's path, with the learned potential OrbMol-v2, 2 runs (30 atoms): 1,420 to 1,620 s each on 16 vCPUs (AMD EPYC).", "ωB97X-D3(BJ) saddle search and vibrations, and single points in four functionals, in PySCF (30 atoms): 3,180 s on 16 vCPUs (AMD EPYC)."]}